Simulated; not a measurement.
{"material": "I4/mmm MoSi₂(001) on P3₂21 CaIr₂P₂(10-10)", "family": "metals on semiconductors and insulators", "design": {"substrate": "CaIr2P2", "film": "MoSi2", "fit": 1}, "method": "One abrupt interface between two stoichiometric slabs in vacuum, at 0 K, with the film strained to the substrate. Indices are on the axes of each space group's standard setting. Each crystal was relaxed beforehand in r²SCAN+rVV10 in VASP. The learned potential PET-MAD ranked its faces and endings, and with D3 chose the arrangement, and but for magnetic metals and some other magnets set the film's thinning and inner displacements and each slab's far face, which DFT holds as they are. r²SCAN+rVV10 in our DFT code (PAW, 480 eV, dipole correction) relaxed up to 6 Å on each side of the interface, and the same atoms of each slab alone, for up to three pairs of endings. The values are those of the pair with the highest work of separation less the cost of its two cuts, which is the potential's less what the bare slabs gain in DFT. Band edges are those of the unstrained bulk crystals in HSE06, plus any spin–orbit shift from r²SCAN in VASP, lined up by the atoms' potentials in each slab's middle, and followed to the interface along any field there.", "check_against_measurements": {"summary": "The barriers were compared with published measurements on 249 pairs, whatever face was measured and with a pair's two barriers related by its measured gap, and were 0.45 eV off for electrons and 0.53 for holes (root mean square), with the largest misses on wide gaps. Their differences between two substrates under one metal beat predicting none, though for electrons only narrowly without the gaps of over 5 eV, but those between two metals on one substrate didn't: they were 0.44 eV off against 0.38, though 70% of those measured at 0.2 eV or more had the right sign. The works were compared with those of 62 pairs, mostly from liquid drops on ceramics or glass and then raised by 28% (the median by which the solid metals' calculated surface energies exceed their liquids' measured surface tensions), and were 0.76 J/m² too high on average, most of all on nitrides, SiC and diamond, and their differences were worse than predicting none (1.04 against 0.54 J/m²). The dipole is unchecked. Where two metals' barriers were calculated to differ by 0.65 eV or more, the measured difference was typically a third of that, so a ranking of metals is the calculation's, and may not hold in real contacts. The 25 electron barriers that were calculated at 0.6 eV or less, with 1.5 eV or more for holes, were 0.5 eV too low on average. About a fifth of the library was added after this comparison: most of its magnets, ordered alloys and semimetals, every crystal of over 24 atoms, and those with Pr, Nd or a noble gas. Eleven electron barriers with those metals, seven of them Cr's, were then 0.77 eV off, or 0.43 without Cr on BN, which was 2.2 eV too low. Three more were stopped unfinished.", "properties": {"electron barrier": {"bar": "missed, with an error in a change of substrate of 0.63 eV, against a bar of 0.40 and 1.31 for predicting no change", "least_change_taken_as_resolved": "0.65 eV"}, "hole barrier": {"bar": "missed, with an error in a change of substrate of 0.80 eV, against a bar of 0.40 and 1.71 for predicting no change", "least_change_taken_as_resolved": "0.8 eV"}}, "failed": {"a barrier's change between two metals on one substrate": "an error of 0.44 eV, against a bar of 0.40 and 0.38 for predicting no change", "work of separation": "an error in a change of 1.04 J/m², against a bar of 0.45 and 0.54 for predicting no change"}}, "known_limit": "Against measurements of liquid metals on crystals with a gap, this method's works of separation did worse than predicting no change. They are those of ideal, clean faces, and can be many times the measured ones, above all on diamond, SiC and nitrides.", "warnings": ["Nothing tests how far the two crystals would react in time, or whether this interface could be grown. Other faces, endings or oxygen contents can give very different values."], "caution": "Some of these results are doubtful; see the notes after them.", "substrate": {"formula": "CaIr2P2", "space_group": "P3_221", "lattice_lengths_A": [6.59, 6.59, 7.04], "face": "(10-10)", "cells_in_the_ending": 1, "outer_planes_before_relaxing": "Ir, Ca at 0.7 Å, P at 1.0 Å, P at 1.7 Å (the cut goes through a plane of Ir₂, and leaves it partly filled, with Ir)", "on_the_relaxed_bare_face": "each element's outermost atom lies at a depth of 0.0 Å for Ir, 0.7 Å for Ca and 0.8 Å for P", "hse06_gap_eV": 0.67, "r2scan_rvv10_gap_without_spin_orbit_coupling_eV": 0.55, "spin_orbit_coupling_included": true, "bare_ionisation_energy_eV": 3.64, "bare_electron_affinity_eV": 2.97}, "film": {"formula": "MoSi2", "space_group": "I4/mmm", "lattice_lengths_A": [3.198, 3.198, 7.817], "face": "(001)", "cells_in_the_ending": 1, "outer_planes_before_relaxing": "Si, Mo at 1.3 Å, Si at 2.6 Å", "on_the_relaxed_bare_face": "each element's outermost atom lies at a depth of 0.0 Å for Si and 1.2 Å for Mo", "note": "The lattice lengths are the unstrained crystal's, and the bare levels the strained film's.", "bare_work_function_eV": 4.59}, "fit": "9 cells of MoSi₂(001) on 2 of CaIr₂P₂(10-10), with [010] along [1-21-3], in 92.8 Å² and 201 atoms; the film is strained by +3.8% and −2.9% in the plane and +0.4% along its normal", "values": {"electron_barrier_eV": 0.44, "hole_barrier_eV": 0.23, "work_of_separation_J_per_m2": 2.07, "shortest_distance_across_A": 2.24, "interface_dipole_eV": 1.18}, "standard_errors": {}, "definitions": {"electron_barrier_eV": "The substrate's conduction edge less the Fermi level.", "hole_barrier_eV": "The Fermi level less the substrate's valence edge.", "work_of_separation_J_per_m2": "The energy to part the interface into two relaxed slabs, with the film still strained.", "shortest_distance_across_A": "The shortest distance between an atom of the substrate and one of the film.", "interface_dipole_eV": "How far joining raises the film's levels against the substrate's, from where a common vacuum level puts them."}, "search": ["the learned potential PET-MAD, with D3's dispersion, relaxed 32 placings, and has a work of separation of 2.26 J/m² for this one", "CaIr₂P₂ ends, before relaxing and in one cell of its face, in Ir, Ca at 0.7 Å, P at 1.0 Å, P at 1.7 Å (the cut goes through a plane of Ir₂, and leaves it partly filled, with Ir)", "MoSi₂ ends, before relaxing and in one cell of its face, in Si, Mo at 1.3 Å, Si at 2.6 Å"], "other_endings": [], "bonding": "shortest distance across 2.24 Å (Si–Ir, the film's atom first); contacts within 1.17 times their covalent radii and 0.7 Å of both atoms' shortest: Si–Ir 4.3 per nm² at 2.24–2.36 Å, Si–P 2.2 per nm² at 2.43–2.53 Å, Si–Ca 2.2 per nm² at 2.67–3.03 Å, Mo–Ca 1.1 per nm² at 3.50 Å", "structure": {"cell_A": [[6.59, 7.04, 0.0], [-6.59, 7.04, 0.0], [0.0, 0.0, 48.0]], "symbols": "Ir Ca P P Ir P Ca Ir Ir P Ir P P Ca Ir Ir Ca P P Ir P Ca Ir Ir P Ir P P Ca Ir Ir Ca P P Ir P Ca Ir Ir P Ir P P Ca Ir Ir Ca P P Ir P Ca Ir Ir P Ir P P Ca Ir Ir Ca P P Ir P Ca Ir Ir P Ir P P Ca Ir Ir Ca P P Ir P Ca Ir Ir P Ir P P Ca Ir Ir Ca P P Ir P Ca Ir Ir P Ir P P Ca Ir Ir Ca P P Ir P Ca Ir Ir P Ir P P Ca Ir Si Mo Si Si Mo Si Si Mo Si Si Mo Si Si Mo Si Si Mo Si Si Mo Si Si Mo Si Si Mo Si Si Mo Si Si Mo Si Si Mo Si Si Mo Si Si Mo Si Si Mo Si Si Mo Si Si Mo Si Si Mo Si Si Mo Si Si Mo Si Si Mo Si Si Mo Si Si Mo Si Si Mo Si Si Mo Si Si Mo Si Si Mo Si", "substrate_atoms": 120, "positions_from_the_learned_potential_A": [[1.98, 5.87, 6.82], [-1.96, 6.99, 7.48], [3.18, 4.25, 7.65], [-4.72, 7.42, 8.28], [-3.66, 9.38, 8.89], [-1.34, 9.73, 8.78], [0.81, 4.68, 9.45], [4.32, 4.68, 9.67], [0.17, 1.18, 9.61], [5.24, 6.74, 10.27], [-3.68, 7.04, 10.42], [1.85, 2.03, 10.92], [2.93, 4.99, 11.53], [-1.91, 9.41, 11.76], [4.89, 5.87, 12.36], [1.6, 3.52, 12.54], [-5.28, 7.04, 13.05], [-0.36, 11.43, 13.37], [-1.5, 7.34, 14.02], [-0.45, 9.39, 14.53], [1.86, 2.65, 14.65], [3.98, 4.69, 15.31], [0.9, 4.69, 15.31], [-3.19, 8.21, 15.31], [1.86, 6.74, 15.96], [-0.45, 7.04, 16.08], [-1.5, 9.09, 16.59], [-0.36, 12.04, 17.24], [1.3, 2.35, 17.57], [1.6, 5.87, 18.07], [-1.7, 10.56, 18.25], [-1.99, 7.04, 18.75], [2.93, 4.39, 19.07], [-4.79, 7.34, 19.73], [-3.74, 9.39, 20.24], [-1.44, 9.69, 20.35], [0.69, 4.69, 21.01], [4.19, 4.69, 21.01], [0.1, 1.17, 21.01], [5.15, 6.74, 21.67], [-3.74, 7.04, 21.79], [1.8, 2.05, 22.29], [2.93, 5.0, 22.95], [-1.99, 9.39, 23.27], [4.89, 5.87, 23.78], [1.59, 3.53, 23.94], [-5.25, 6.99, 24.55], [-0.39, 11.41, 24.79], [-1.44, 7.3, 25.49], [-0.43, 9.35, 25.91], [1.89, 2.6, 26.02], [4.01, 4.7, 26.69], [1.0, 4.69, 26.65], [-3.21, 8.11, 26.69], [1.95, 6.65, 27.5], [-0.38, 7.02, 27.6], [-1.52, 9.01, 27.97], [-0.41, 12.17, 28.57], [1.46, 2.4, 28.81], [-1.73, 10.56, 29.51], [-4.61, 5.87, 6.82], [4.63, 6.99, 7.48], [-3.41, 4.25, 7.65], [1.87, 7.42, 8.28], [2.93, 9.38, 8.89], [-1.34, 2.69, 8.78], [0.81, 11.72, 9.45], [-2.27, 4.68, 9.67], [0.17, 8.22, 9.61], [-1.35, 6.74, 10.27], [2.91, 7.04, 10.42], [1.85, 9.07, 10.92], [-3.66, 4.99, 11.53], [-1.91, 2.37, 11.76], [-1.7, 5.87, 12.36], [1.6, 10.56, 12.54], [1.3, 7.04, 13.05], [-0.36, 4.39, 13.37], [5.09, 7.34, 14.02], [-0.45, 2.35, 14.53], [1.86, 9.69, 14.65], [-2.61, 4.69, 15.31], [0.9, 11.73, 15.31], [3.4, 8.21, 15.31], [-4.73, 6.74, 15.96], [6.14, 7.04, 16.08], [-1.5, 2.05, 16.59], [-0.36, 5.0, 17.24], [1.3, 9.39, 17.57], [-4.99, 5.87, 18.07], [-1.7, 3.52, 18.25], [4.6, 7.04, 18.75], [-3.65, 4.39, 19.07], [1.8, 7.34, 19.73], [2.85, 9.39, 20.24], [-1.44, 2.65, 20.35], [0.69, 11.73, 21.01], [-2.4, 4.69, 21.01], [0.1, 8.21, 21.01], [-1.44, 6.74, 21.67], [2.85, 7.04, 21.79], [1.8, 9.09, 22.29], [-3.65, 5.0, 22.95], [-1.99, 2.35, 23.27], [-1.7, 5.87, 23.78], [1.57, 10.58, 23.92], [1.35, 7.02, 24.52], [-0.37, 4.4, 24.78], [5.12, 7.37, 25.38], [-0.44, 2.36, 25.88], [1.91, 9.71, 25.99], [-2.55, 4.75, 26.84], [0.93, 11.74, 26.69], [3.42, 8.2, 26.65], [-4.76, 6.69, 27.62], [6.12, 7.1, 27.43], [-1.51, 2.06, 27.98], [0.02, 5.02, 28.78], [1.33, 9.26, 28.64], [-1.64, 3.66, 29.57], [-2.89, 9.57, 41.18], [1.5, 2.52, 39.94], [-2.89, 9.57, 38.68], [-0.69, 9.57, 37.38], [-2.89, 9.57, 36.1], [1.51, 2.54, 34.81], [-2.88, 9.58, 33.51], [1.5, 2.54, 32.26], [-2.98, 9.39, 31.01], [-0.69, 11.91, 41.18], [3.7, 4.87, 39.94], [-0.69, 11.91, 38.68], [1.5, 11.91, 37.38], [-0.69, 11.91, 36.1], [3.69, 4.88, 34.79], [-0.72, 11.9, 33.51], [3.71, 4.87, 32.17], [-0.53, 12.07, 30.95], [-5.08, 7.22, 41.18], [5.9, 7.22, 39.94], [-5.08, 7.22, 38.68], [-2.89, 7.22, 37.38], [-5.09, 7.22, 36.1], [5.9, 7.21, 34.81], [-5.07, 7.24, 33.53], [5.91, 7.2, 32.27], [-5.08, 7.15, 30.97], [-0.69, 7.22, 41.18], [-2.89, 7.22, 39.94], [-0.69, 7.22, 38.68], [1.5, 7.22, 37.38], [-0.69, 7.22, 36.1], [-2.88, 7.21, 34.81], [-0.69, 7.21, 33.48], [-2.89, 7.19, 32.24], [-0.71, 7.18, 30.92], [1.5, 9.57, 41.18], [-0.69, 9.57, 39.94], [1.5, 9.57, 38.68], [3.7, 9.57, 37.38], [1.5, 9.57, 36.1], [-0.7, 9.56, 34.8], [1.5, 9.56, 33.59], [-0.7, 9.57, 32.24], [1.54, 9.72, 31.24], [-2.89, 4.87, 41.18], [1.5, 11.91, 39.94], [-2.89, 4.87, 38.68], [-0.69, 4.87, 37.38], [-2.89, 4.87, 36.1], [1.5, 11.93, 34.83], [-2.88, 4.86, 33.52], [1.51, 11.95, 32.32], [-3.04, 4.94, 30.91], [1.5, 4.87, 41.18], [-0.69, 4.87, 39.94], [1.5, 4.87, 38.68], [3.7, 4.87, 37.38], [1.5, 4.87, 36.1], [-0.69, 4.89, 34.81], [1.51, 4.87, 33.46], [-0.72, 4.86, 32.26], [1.42, 4.93, 30.89], [3.7, 7.22, 41.18], [1.5, 7.22, 39.94], [3.7, 7.22, 38.68], [5.9, 7.22, 37.38], [3.7, 7.22, 36.1], [1.5, 7.2, 34.8], [3.7, 7.21, 33.48], [1.5, 7.22, 32.19], [3.74, 7.23, 30.97], [-0.69, 2.53, 41.18], [3.7, 9.57, 39.94], [-0.69, 2.53, 38.68], [1.5, 2.53, 37.38], [-0.69, 2.52, 36.1], [3.71, 9.56, 34.82], [-0.69, 2.55, 33.55], [3.72, 9.56, 32.28], [-0.63, 2.35, 31.09]], "relaxed_positions_A": [[1.98, 5.87, 6.82], [-1.96, 6.99, 7.48], [3.18, 4.25, 7.65], [-4.72, 7.42, 8.28], [-3.66, 9.38, 8.89], [-1.34, 9.73, 8.78], [0.81, 4.68, 9.45], [4.32, 4.68, 9.67], [0.17, 1.18, 9.61], [5.24, 6.74, 10.27], [-3.68, 7.04, 10.42], [1.85, 2.03, 10.92], [2.93, 4.99, 11.53], [-1.91, 9.41, 11.76], [4.89, 5.87, 12.36], [1.6, 3.52, 12.54], [-5.28, 7.04, 13.05], [-0.36, 11.43, 13.37], [-1.5, 7.34, 14.02], [-0.45, 9.39, 14.53], [1.86, 2.65, 14.65], [3.98, 4.69, 15.31], [0.9, 4.69, 15.31], [-3.19, 8.21, 15.31], [1.86, 6.74, 15.96], [-0.45, 7.04, 16.08], [-1.5, 9.09, 16.59], [-0.36, 12.04, 17.24], [1.3, 2.35, 17.57], [1.6, 5.87, 18.07], [-1.7, 10.56, 18.25], [-1.99, 7.04, 18.75], [2.93, 4.39, 19.07], [-4.79, 7.34, 19.73], [-3.74, 9.39, 20.24], [-1.44, 9.69, 20.35], [0.69, 4.69, 21.01], [4.19, 4.69, 21.01], [0.1, 1.17, 21.01], [5.15, 6.74, 21.67], [-3.74, 7.04, 21.79], [1.8, 2.05, 22.29], [2.93, 5.0, 22.95], [-1.99, 9.39, 23.27], [4.89, 5.87, 23.78], [1.59, 3.52, 23.95], [-5.29, 7.0, 24.49], [-0.38, 11.4, 24.79], [-1.51, 7.29, 25.52], [-0.48, 9.33, 25.97], [1.83, 2.6, 26.03], [4.0, 4.67, 26.7], [0.93, 4.68, 26.73], [-3.25, 8.12, 26.74], [1.83, 6.67, 27.35], [-0.44, 7.02, 27.69], [-1.57, 9.02, 28.04], [-0.43, 12.17, 28.63], [1.41, 2.36, 28.85], [-1.79, 10.58, 29.62], [-4.61, 5.87, 6.82], [4.63, 6.99, 7.48], [-3.41, 4.25, 7.65], [1.87, 7.42, 8.28], [2.93, 9.38, 8.89], [-1.34, 2.69, 8.78], [0.81, 11.72, 9.45], [-2.27, 4.68, 9.67], [0.17, 8.22, 9.61], [-1.35, 6.74, 10.27], [2.91, 7.04, 10.42], [1.85, 9.07, 10.92], [-3.66, 4.99, 11.53], [-1.91, 2.37, 11.76], [-1.7, 5.87, 12.36], [1.6, 10.56, 12.54], [1.3, 7.04, 13.05], [-0.36, 4.39, 13.37], [5.09, 7.34, 14.02], [-0.45, 2.35, 14.53], [1.86, 9.69, 14.65], [-2.61, 4.69, 15.31], [0.9, 11.73, 15.31], [3.4, 8.21, 15.31], [-4.73, 6.74, 15.96], [6.14, 7.04, 16.08], [-1.5, 2.05, 16.59], [-0.36, 5.0, 17.24], [1.3, 9.39, 17.57], [-4.99, 5.87, 18.07], [-1.7, 3.52, 18.25], [4.6, 7.04, 18.75], [-3.65, 4.39, 19.07], [1.8, 7.34, 19.73], [2.85, 9.39, 20.24], [-1.44, 2.65, 20.35], [0.69, 11.73, 21.01], [-2.4, 4.69, 21.01], [0.1, 8.21, 21.01], [-1.44, 6.74, 21.67], [2.85, 7.04, 21.79], [1.8, 9.09, 22.29], [-3.65, 5.0, 22.95], [-1.99, 2.35, 23.27], [-1.7, 5.87, 23.78], [1.57, 10.57, 23.93], [1.28, 7.01, 24.44], [-0.37, 4.39, 24.79], [5.07, 7.35, 25.42], [-0.5, 2.36, 25.93], [1.85, 9.69, 25.99], [-2.55, 4.73, 26.86], [0.87, 11.72, 26.75], [3.35, 8.15, 26.68], [-4.81, 6.69, 27.49], [6.09, 7.09, 27.47], [-1.59, 2.05, 28.01], [-0.03, 5.01, 28.88], [1.29, 9.33, 28.68], [-1.66, 3.61, 29.62], [-2.89, 9.58, 41.28], [1.5, 2.54, 40.04], [-2.89, 9.58, 38.78], [-0.7, 9.58, 37.48], [-2.89, 9.58, 36.2], [1.5, 2.54, 34.92], [-2.88, 9.6, 33.59], [1.5, 2.56, 32.35], [-3.01, 9.38, 31.12], [-0.7, 11.92, 41.28], [3.69, 4.88, 40.04], [-0.7, 11.92, 38.78], [1.5, 11.92, 37.48], [-0.7, 11.92, 36.2], [3.68, 4.89, 34.89], [-0.72, 11.89, 33.6], [3.7, 4.86, 32.29], [-0.61, 12.04, 31.05], [-5.09, 7.23, 41.28], [5.89, 7.23, 40.04], [-5.09, 7.23, 38.78], [-2.89, 7.23, 37.48], [-5.09, 7.23, 36.2], [5.89, 7.22, 34.91], [-5.08, 7.26, 33.59], [5.9, 7.22, 32.32], [-5.08, 7.26, 31.0], [-0.7, 7.23, 41.28], [-2.9, 7.23, 40.04], [-0.7, 7.23, 38.78], [1.5, 7.23, 37.48], [-0.7, 7.23, 36.2], [-2.89, 7.23, 34.9], [-0.69, 7.22, 33.56], [-2.9, 7.19, 32.3], [-0.72, 7.13, 30.99], [1.5, 9.58, 41.28], [-0.7, 9.58, 40.04], [1.5, 9.58, 38.78], [3.7, 9.58, 37.48], [1.5, 9.58, 36.2], [-0.7, 9.56, 34.9], [1.49, 9.63, 33.65], [-0.7, 9.57, 32.29], [1.56, 9.71, 31.31], [-2.89, 4.88, 41.28], [1.5, 11.92, 40.04], [-2.89, 4.88, 38.78], [-0.7, 4.88, 37.48], [-2.89, 4.88, 36.2], [1.5, 11.96, 34.92], [-2.89, 4.86, 33.6], [1.5, 11.99, 32.38], [-3.0, 4.93, 30.98], [1.5, 4.88, 41.28], [-0.7, 4.88, 40.04], [1.5, 4.88, 38.78], [3.7, 4.88, 37.48], [1.5, 4.88, 36.2], [-0.69, 4.9, 34.9], [1.5, 4.88, 33.56], [-0.73, 4.86, 32.31], [1.43, 4.94, 30.95], [3.7, 7.23, 41.28], [1.5, 7.23, 40.04], [3.7, 7.23, 38.78], [5.89, 7.23, 37.48], [3.7, 7.23, 36.2], [1.5, 7.21, 34.89], [3.69, 7.2, 33.56], [1.5, 7.2, 32.23], [3.72, 7.21, 31.05], [-0.7, 2.54, 41.28], [3.69, 9.58, 40.04], [-0.7, 2.54, 38.78], [1.5, 2.54, 37.48], [-0.7, 2.54, 36.2], [3.7, 9.56, 34.92], [-0.7, 2.55, 33.64], [3.71, 9.59, 32.36], [-0.63, 2.38, 31.19]], "largest_force_eV_per_A": 0.032}, "notes_on_the_results": {"warnings": ["Alone, the slab of CaIr₂P₂ has states deep in its gap, as a face that isn't fully reconstructed does. Its bare levels, the dipole and the work may therefore be far from a real surface's, and so may the line-up where the crystals hardly bond."]}, "run_times": ["structure search with the learned potential PET-MAD and D3 (201 atoms): 297 s on 16 vCPUs (AMD EPYC).", "r²SCAN+rVV10 potentials and edges of a bulk crystal in our DFT code (15 atoms): 7 s on 16 vCPUs (AMD EPYC).", "HSE06 band edges of a bulk crystal in our DFT code (15 atoms): 17 s on 60 vCPUs (AMD EPYC).", "r²SCAN+rVV10 relaxation of a slab in our DFT code, 3 runs (81 to 201 atoms): 73 to 1,526 s each on 16 vCPUs (Intel Xeon).", "r²SCAN+rVV10 single point of a slab in our DFT code (201 atoms): 260 s on 60 vCPUs (AMD EPYC).", "r²SCAN+rVV10 single point of a slab in our DFT code, 2 runs (81 to 120 atoms): 90 to 589 s each on 16 vCPUs (Intel Xeon)."]}